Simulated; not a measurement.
{"material": "P2₁2₁2₁ GeF₂(011) on F-43m InSb(110)", "family": "junctions of semiconductors and insulators", "design": {"substrate": "InSb", "film": "GeF2", "fit": 1}, "method": "One abrupt interface between two stoichiometric slabs in vacuum, at 0 K, with the film strained to the substrate. Indices are on the axes of each space group's standard setting. Each crystal was relaxed beforehand in r²SCAN+rVV10 in VASP. The learned potential PET-MAD ranked its faces and endings, and with D3 chose the arrangement, and but for magnetic metals and some other magnets set the film's thinning and inner displacements and each slab's far face, which DFT holds as they are. r²SCAN+rVV10 in our DFT code (PAW, 480 eV, dipole correction) relaxed up to 6 Å on each side of the interface, and the same atoms of each slab alone, for up to three pairs of endings. The values are those of the pair with the highest work of separation less the cost of its two cuts, which is the potential's less what the bare slabs gain in DFT. Band edges are those of the unstrained bulk crystals in HSE06, plus any spin–orbit shift from r²SCAN in VASP, lined up by the atoms' potentials in each slab's middle, and followed to the interface along any field there.", "check_against_measurements": {"summary": "The valence offsets were compared with published measurements on 103 pairs, whatever face was measured, and the conduction offsets on 40, many of them derived from measured gaps. They were 0.91 and 0.93 eV off (root mean square). Half of the valence offsets were within 0.38 eV, but 19 missed by over 1 eV, and the worst by 3.9 eV. Sorted afterwards, those with a face that is said to be made neutral by a partly filled plane, or with a warning of a field, did no better than predicting no change, and those with a gap of over 6 eV were about 1.2 eV off. The work and the dipole are unchecked. About a fifth of the library was added after this comparison: most of its magnets, ordered alloys and semimetals, every crystal of over 24 atoms, and those with Pr, Nd or a noble gas.", "properties": {"valence offset": {"bar": "missed, with a mean error in a change of 0.92 eV, against a bar of 0.35 and 1.76 for predicting no change", "least_change_taken_as_resolved": "0.95 eV"}, "conduction offset": {"bar": "missed, with a mean error in a change of 0.70 eV, against a bar of 0.35 and 1.42 for predicting no change", "least_change_taken_as_resolved": "0.95 eV"}}}, "known_limit": "Our DFT code often warns that a k-mesh, which is shifted off Γ, lacks the crystal's symmetry. For 107 bulk crystals with that warning, the HSE06 gaps were within 0.1 eV of VASP's. Its effect on the slabs is untested.", "warnings": ["Nothing tests how far the two crystals would react in time, or whether this interface could be grown. Other faces, endings or oxygen contents can give very different values."], "caution": "Some of these results are doubtful; see the notes after them.", "substrate": {"formula": "InSb", "space_group": "F-43m", "lattice_lengths_A": [6.528, 6.528, 6.528], "face": "(110)", "cells_in_the_ending": 1, "outer_planes_before_relaxing": "InSb, InSb at 2.3 Å", "on_the_relaxed_bare_face": "each element's outermost atom lies at a depth of 0.0 Å for Sb and 0.8 Å for In", "hse06_gap_eV": 0.09, "r2scan_rvv10_gap_without_spin_orbit_coupling_eV": 0.09, "spin_orbit_coupling_included": true, "bare_ionisation_energy_eV": 4.59, "bare_electron_affinity_eV": 4.51}, "film": {"formula": "GeF2", "space_group": "P2_12_12_1", "lattice_lengths_A": [4.41, 5.09, 7.952], "face": "(011)", "cells_in_the_ending": 1, "outer_planes_before_relaxing": "GeF, F at 0.4 Å, F₂ at 0.9 Å, Ge at 1.1 Å", "on_the_relaxed_bare_face": "each element's outermost atom lies at a depth of 0.0 Å for Ge and 0.2 Å for F", "note": "The lattice lengths are the unstrained crystal's, and the bare levels the strained film's.", "hse06_gap_eV": 5.14, "r2scan_rvv10_gap_without_spin_orbit_coupling_eV": 4.42, "spin_orbit_coupling_included": true, "bare_ionisation_energy_eV": 7.34, "bare_electron_affinity_eV": 2.2}, "fit": "2 cells of GeF₂(011) on 3 of InSb(110), with [100] along [1-10], in 90.4 Å² and 180 atoms; the film is strained by +4.7% and +3.7% in the plane and −2.7% along its normal", "values": {"valence_offset_eV": -2.78, "conduction_offset_eV": 2.28, "work_of_separation_J_per_m2": 0.22, "shortest_distance_across_A": 2.35, "interface_dipole_eV": -0.03, "alignment": "straddling (type I), with the lower conduction edge in InSb and the higher valence edge in InSb"}, "standard_errors": {}, "definitions": {"valence_offset_eV": "The film's valence edge less the substrate's.", "conduction_offset_eV": "The film's conduction edge less the substrate's.", "work_of_separation_J_per_m2": "The energy to part the interface into two relaxed slabs, with the film still strained.", "shortest_distance_across_A": "The shortest distance between an atom of the substrate and one of the film.", "interface_dipole_eV": "How far joining raises the film's levels against the substrate's, from where a common vacuum level puts them."}, "search": ["the learned potential PET-MAD, with D3's dispersion, relaxed 32 placings, and has a work of separation of 0.21 J/m² for this one", "InSb ends, before relaxing and in one cell of its face, in InSb, InSb at 2.3 Å", "GeF₂ ends, before relaxing and in one cell of its face, in GeF, F at 0.4 Å, F₂ at 0.9 Å, Ge at 1.1 Å", "GeF₂ is chiral, and the search may have laid it in either hand"], "other_endings": [], "bonding": "shortest distance across 2.35 Å (F–In, the film's atom first); contacts within 1.17 times their covalent radii and 0.7 Å of both atoms' shortest: none", "structure": {"cell_A": [[4.616, 0.0, 0.0], [0.0, 19.583, 0.0], [0.0, 0.0, 57.6]], "symbols": "In Sb In Sb In Sb In Sb In Sb In Sb In Sb In Sb In Sb In Sb In Sb In Sb In Sb In Sb In Sb In Sb In Sb In Sb In Sb In Sb In Sb In Sb In Sb In Sb In Sb In Sb In Sb In Sb In Sb In Sb Ge F F F F Ge Ge F F F F Ge Ge F F F F Ge Ge F F F F Ge Ge F F F F Ge Ge F F F F Ge Ge F F F F Ge Ge F F F F Ge Ge F F F F Ge Ge F F F F Ge Ge F F F F Ge Ge F F F F Ge Ge F F F F Ge Ge F F F F Ge Ge F F F F Ge Ge F F F F Ge Ge F F F F Ge Ge F F F F Ge Ge F F F F Ge Ge F F F F Ge", "substrate_atoms": 60, "positions_from_the_learned_potential_A": [[2.3, 3.73, 7.98], [0.0, 5.1, 7.16], [0.01, 19.53, 9.66], [2.31, 1.58, 9.76], [2.31, 3.26, 12.03], [0.0, 4.9, 12.03], [0.0, 0.0, 14.34], [2.31, 1.63, 14.34], [2.31, 3.26, 16.65], [0.0, 4.9, 16.65], [0.0, 0.0, 18.95], [2.31, 1.63, 18.95], [2.31, 3.26, 21.26], [0.0, 4.9, 21.26], [0.0, 0.0, 23.57], [2.31, 1.63, 23.57], [2.31, 3.15, 25.97], [0.0, 4.79, 25.8], [4.61, 0.47, 27.69], [2.3, 1.84, 28.48], [2.3, 10.26, 7.98], [0.0, 11.63, 7.16], [0.01, 6.47, 9.66], [2.31, 8.11, 9.76], [2.31, 9.79, 12.03], [0.0, 11.42, 12.03], [0.0, 6.53, 14.34], [2.31, 8.16, 14.34], [2.31, 9.79, 16.65], [0.0, 11.42, 16.65], [0.0, 6.53, 18.95], [2.31, 8.16, 18.95], [2.31, 9.79, 21.26], [0.0, 11.42, 21.26], [0.0, 6.53, 23.57], [2.31, 8.16, 23.57], [2.27, 9.78, 25.91], [4.58, 11.42, 25.85], [4.58, 6.91, 27.6], [2.28, 8.32, 28.32], [2.3, 16.79, 7.98], [0.0, 18.15, 7.16], [0.01, 13.0, 9.66], [2.31, 14.64, 9.76], [2.31, 16.32, 12.03], [0.0, 17.95, 12.03], [0.0, 13.06, 14.34], [2.31, 14.69, 14.34], [2.31, 16.32, 16.65], [0.0, 17.95, 16.65], [0.0, 13.06, 18.95], [2.31, 14.69, 18.95], [2.31, 16.32, 21.26], [0.0, 17.95, 21.26], [0.0, 13.06, 23.57], [2.31, 14.69, 23.57], [2.28, 16.27, 25.95], [4.59, 17.93, 25.85], [4.54, 13.38, 27.88], [2.23, 14.89, 28.38], [1.95, 16.71, 50.44], [1.04, 18.27, 50.29], [2.57, 13.55, 50.3], [0.97, 1.61, 49.72], [0.68, 15.83, 49.43], [4.07, 0.53, 49.53], [1.82, 13.12, 48.76], [2.9, 17.13, 48.73], [3.28, 2.04, 48.42], [0.1, 19.46, 47.91], [3.45, 14.69, 47.79], [4.15, 16.32, 47.46], [1.71, 0.04, 46.4], [0.92, 1.7, 46.05], [2.49, 16.54, 46.07], [0.96, 14.15, 45.58], [0.52, 18.8, 45.27], [4.15, 13.01, 45.36], [1.85, 16.09, 44.35], [2.83, 0.5, 44.41], [3.25, 14.95, 44.11], [0.18, 2.73, 43.66], [3.25, 17.58, 43.69], [4.06, 19.24, 43.31], [1.76, 12.67, 42.2], [0.92, 14.33, 41.86], [2.47, 19.44, 41.88], [0.96, 17.0, 41.41], [0.52, 2.07, 41.1], [4.15, 15.86, 41.19], [1.85, 18.93, 40.18], [2.83, 13.14, 40.24], [3.25, 17.79, 39.94], [0.18, 15.36, 39.49], [3.25, 0.84, 39.52], [4.06, 2.51, 39.14], [1.76, 15.51, 38.03], [0.92, 17.18, 37.69], [2.47, 2.7, 37.71], [0.96, 0.26, 37.24], [0.52, 14.7, 36.93], [4.15, 18.7, 37.02], [1.85, 2.2, 36.01], [2.83, 15.98, 36.07], [3.24, 1.01, 35.84], [0.22, 18.26, 35.26], [3.24, 13.48, 35.28], [4.01, 15.14, 34.93], [1.83, 18.47, 33.98], [1.3, 0.59, 33.74], [2.41, 15.31, 33.48], [1.13, 12.82, 32.15], [0.56, 17.9, 32.58], [4.38, 2.17, 32.57], [1.95, 15.05, 31.65], [2.92, 19.06, 31.82], [3.48, 13.92, 31.54], [0.28, 1.26, 31.12], [3.32, 16.57, 31.3], [4.21, 18.21, 30.9], [1.95, 6.92, 50.44], [1.04, 8.48, 50.29], [2.57, 3.76, 50.3], [0.97, 11.4, 49.72], [0.68, 6.04, 49.43], [4.07, 10.32, 49.53], [1.82, 3.32, 48.76], [2.9, 7.33, 48.73], [3.28, 11.83, 48.42], [0.1, 9.66, 47.91], [3.45, 4.9, 47.79], [4.15, 6.53, 47.46], [1.71, 9.84, 46.4], [0.92, 11.49, 46.05], [2.49, 6.75, 46.07], [0.96, 4.36, 45.58], [0.52, 9.01, 45.27], [4.15, 3.22, 45.36], [1.85, 6.3, 44.35], [2.83, 10.29, 44.41], [3.25, 5.15, 44.11], [0.18, 12.52, 43.66], [3.25, 7.79, 43.69], [4.06, 9.45, 43.31], [1.76, 2.88, 42.2], [0.92, 4.54, 41.86], [2.47, 9.65, 41.88], [0.96, 7.21, 41.41], [0.52, 11.86, 41.1], [4.15, 6.06, 41.19], [1.85, 9.14, 40.18], [2.83, 3.34, 40.24], [3.25, 8.0, 39.94], [0.18, 5.57, 39.49], [3.25, 10.63, 39.52], [4.06, 12.3, 39.14], [1.76, 5.72, 38.03], [0.92, 7.39, 37.69], [2.47, 12.49, 37.71], [0.96, 10.05, 37.24], [0.52, 4.91, 36.93], [4.15, 8.91, 37.02], [1.85, 11.99, 36.01], [2.83, 6.19, 36.07], [3.23, 10.82, 35.82], [0.1, 8.44, 35.32], [3.23, 3.71, 35.32], [4.09, 5.36, 35.01], [1.81, 8.56, 33.89], [1.13, 10.14, 33.38], [2.66, 5.47, 33.14], [1.39, 3.24, 32.51], [0.43, 7.66, 32.8], [4.19, 12.01, 31.67], [2.16, 4.84, 31.48], [2.7, 8.49, 31.89], [3.72, 3.74, 31.38], [4.6, 12.15, 29.85], [4.07, 6.56, 30.63], [4.37, 8.32, 31.05]], "relaxed_positions_A": [[2.3, 3.73, 7.98], [0.0, 5.1, 7.16], [0.01, 19.53, 9.66], [2.31, 1.58, 9.76], [2.31, 3.26, 12.03], [0.0, 4.9, 12.03], [0.0, 0.0, 14.34], [2.31, 1.63, 14.34], [2.31, 3.26, 16.65], [0.0, 4.9, 16.65], [0.0, 0.0, 18.95], [2.31, 1.63, 18.95], [2.31, 3.26, 21.26], [0.0, 4.9, 21.26], [0.0, 0.0, 23.57], [2.31, 1.63, 23.57], [2.34, 3.15, 25.98], [0.02, 4.8, 25.83], [4.64, 0.47, 27.73], [2.33, 1.87, 28.53], [2.3, 10.26, 7.98], [0.0, 11.63, 7.16], [0.01, 6.47, 9.66], [2.31, 8.11, 9.76], [2.31, 9.79, 12.03], [0.0, 11.42, 12.03], [0.0, 6.53, 14.34], [2.31, 8.16, 14.34], [2.31, 9.79, 16.65], [0.0, 11.42, 16.65], [0.0, 6.53, 18.95], [2.31, 8.16, 18.95], [2.31, 9.79, 21.26], [0.0, 11.42, 21.26], [0.0, 6.53, 23.57], [2.31, 8.16, 23.57], [2.29, 9.77, 25.9], [4.6, 11.4, 25.87], [4.59, 6.91, 27.64], [2.29, 8.36, 28.35], [2.3, 16.79, 7.98], [0.0, 18.15, 7.16], [0.01, 13.0, 9.66], [2.31, 14.64, 9.76], [2.31, 16.32, 12.03], [0.0, 17.95, 12.03], [0.0, 13.06, 14.34], [2.31, 14.69, 14.34], [2.31, 16.32, 16.65], [0.0, 17.95, 16.65], [0.0, 13.06, 18.95], [2.31, 14.69, 18.95], [2.31, 16.32, 21.26], [0.0, 17.95, 21.26], [0.0, 13.06, 23.57], [2.31, 14.69, 23.57], [2.3, 16.28, 25.93], [4.61, 17.93, 25.88], [4.61, 13.35, 27.9], [2.3, 14.88, 28.39], [1.97, 16.76, 50.3], [1.06, 18.32, 50.15], [2.59, 13.6, 50.16], [0.99, 1.65, 49.59], [0.7, 15.88, 49.3], [4.09, 0.57, 49.4], [1.84, 13.16, 48.63], [2.92, 17.17, 48.59], [3.3, 2.08, 48.29], [0.12, 19.5, 47.77], [3.48, 14.73, 47.65], [4.17, 16.37, 47.33], [1.73, 0.09, 46.26], [0.94, 1.75, 45.92], [2.51, 16.59, 45.93], [0.98, 14.2, 45.44], [0.54, 18.85, 45.13], [4.17, 13.05, 45.22], [1.87, 16.13, 44.22], [2.85, 0.54, 44.27], [3.27, 14.99, 43.98], [0.2, 2.77, 43.53], [3.27, 17.62, 43.55], [4.08, 19.29, 43.18], [1.78, 12.71, 42.07], [0.94, 14.38, 41.72], [2.49, 19.49, 41.74], [0.98, 17.04, 41.27], [0.54, 2.11, 40.96], [4.17, 15.9, 41.05], [1.87, 18.98, 40.05], [2.85, 13.18, 40.1], [3.27, 17.84, 39.81], [0.2, 15.41, 39.36], [3.27, 0.89, 39.38], [4.08, 2.55, 39.01], [1.78, 15.56, 37.9], [0.94, 17.22, 37.55], [2.49, 2.75, 37.57], [0.98, 0.31, 37.1], [0.54, 14.75, 36.79], [4.17, 18.75, 36.88], [1.87, 2.24, 35.88], [2.85, 16.03, 35.93], [3.26, 1.05, 35.72], [0.22, 18.33, 35.14], [3.29, 13.48, 35.18], [4.0, 15.16, 34.78], [1.85, 18.51, 33.84], [1.31, 0.64, 33.65], [2.39, 15.29, 33.44], [1.14, 12.9, 32.2], [0.54, 17.95, 32.52], [4.39, 2.17, 32.59], [1.91, 15.05, 31.58], [2.88, 19.11, 31.81], [3.47, 13.93, 31.49], [0.27, 1.26, 31.13], [3.32, 16.62, 31.32], [4.16, 18.25, 30.86], [1.97, 6.96, 50.3], [1.06, 8.53, 50.15], [2.59, 3.81, 50.16], [0.99, 11.44, 49.59], [0.7, 6.09, 49.3], [4.09, 10.37, 49.4], [1.84, 3.37, 48.63], [2.92, 7.38, 48.59], [3.3, 11.87, 48.29], [0.12, 9.71, 47.77], [3.48, 4.94, 47.65], [4.17, 6.58, 47.33], [1.73, 9.88, 46.26], [0.94, 11.54, 45.92], [2.51, 6.8, 45.93], [0.98, 4.4, 45.44], [0.54, 9.06, 45.13], [4.17, 3.26, 45.22], [1.87, 6.34, 44.22], [2.85, 10.34, 44.27], [3.27, 5.2, 43.98], [0.2, 12.56, 43.53], [3.27, 7.83, 43.55], [4.08, 9.5, 43.18], [1.78, 2.92, 42.07], [0.94, 4.58, 41.72], [2.49, 9.69, 41.74], [0.98, 7.25, 41.27], [0.54, 11.9, 40.96], [4.17, 6.11, 41.05], [1.87, 9.19, 40.05], [2.85, 3.39, 40.1], [3.27, 8.05, 39.81], [0.2, 5.62, 39.36], [3.27, 10.68, 39.38], [4.08, 12.34, 39.01], [1.78, 5.77, 37.9], [0.94, 7.43, 37.55], [2.49, 12.54, 37.57], [0.98, 10.1, 37.1], [0.54, 4.96, 36.79], [4.17, 8.96, 36.88], [1.87, 12.03, 35.88], [2.85, 6.24, 35.93], [3.24, 10.85, 35.68], [0.12, 8.48, 35.19], [3.27, 3.72, 35.21], [4.09, 5.38, 34.88], [1.82, 8.58, 33.8], [1.16, 10.16, 33.25], [2.64, 5.49, 33.14], [1.41, 3.23, 32.52], [0.45, 7.65, 32.75], [4.21, 12.04, 31.7], [2.18, 4.82, 31.47], [2.7, 8.43, 31.83], [3.75, 3.77, 31.41], [4.68, 12.14, 29.91], [4.08, 6.5, 30.64], [4.37, 8.27, 30.99]], "largest_force_eV_per_A": 0.121}, "notes_on_the_results": {"warnings": ["r²SCAN inverts InSb's bands, at least with spin–orbit coupling, so its shifts are those of its p and s levels at Γ, which were told apart once beforehand. Its edges are less sure for that.", "The joined cell has rearranged, moving an atom of F in GeF₂ by 1.4 Å, and another search could end elsewhere."]}, "run_times": ["structure search with the learned potential PET-MAD and D3 (180 atoms): 532 s on 16 vCPUs (AMD EPYC).", "r²SCAN+rVV10 potentials and edges of a bulk crystal in our DFT code, 2 runs (2 to 12 atoms): 5 to 6 s each on 16 vCPUs (AMD EPYC).", "HSE06 band edges of a bulk crystal in our DFT code, 2 runs (2 to 12 atoms): 6 to 11 s each on 16 vCPUs (AMD EPYC).", "r²SCAN+rVV10 relaxation of a slab in our DFT code, 3 runs (60 to 180 atoms): 153 to 2,254 s each on 16 vCPUs (Intel Xeon).", "r²SCAN+rVV10 single point of a slab in our DFT code (180 atoms): 300 s on 60 vCPUs (Intel Xeon).", "r²SCAN+rVV10 single point of a slab in our DFT code, 2 runs (60 to 120 atoms): 61 to 209 s each on 16 vCPUs (AMD EPYC, Intel Xeon)."]}